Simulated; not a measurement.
{"property": "segregation of a dopant, solute or vacancy to a planar fault", "host": "Ge", "host_structure": "diamond-cubic", "fault": "extrinsic stacking fault on (1 1 1)", "guest": "Bi on a site of Ge, at a charge of +1", "series": ["Guests on sites of Ge at the extrinsic stacking fault on (1 1 1) in diamond-cubic Ge"], "definition": "A segregation energy is that of the cell with the guest at a site, less that with it at the reference, 11.1 Å from the fault's middle. A negative one means that the fault binds the guest. The cell has a uniform background of opposite charge, and no free carriers. The record is for this charge alone, which needn't be the stable one.", "method": "r²SCAN in VASP 6.6.1, with plane waves and PAW, in a fixed periodic cell of 168 sites, in which the faults lie 23 Å apart and the guest 13.9 Å from its images. The learned potential PET-MAD, which knows no charge, relaxed 24 starts, with the guest or its neighbours pushed off each site. r²SCAN relaxed every atom, from each ideal site, shaken and without symmetry. It took the PAW files Ge and Bi_d, and our own optimiser moved the atoms. Any Bader charges are critic2's, on VASP's grid, and any moments are within the PAW spheres. The plane waves had a cutoff of 350 eV, with Gaussian smearing of 0.01 eV, and energies are taken to zero width. The k-mesh was 2×2×1, shifted off Γ. Each final structure was run with and without spin, unless it had closed shells and a gap of over 0.4 eV, and the lower state kept. HSE06 and PBEsol repeated the main sites as single points on r²SCAN's structures, at 350 and 350 eV. The structures were scaled by 1.004 for PBEsol, which brings the pure host to that functional's own volume. HSE06 began from r²SCAN's spin, at the one k-point (¼, ¼, ¼) and with a coarser grid for the orbitals, and its energies add r²SCAN's change from those to its own mesh and grid. There is no spin–orbit coupling, and no vibration or temperature. Neighbours are listed out to 3.00 Å, or to 1.22 times the nearest one's distance if that is more. The clean fault's and the perfect crystal's values are from smaller cells, with their own meshes and cutoffs. VASP's warning BRMIX is harmless where it comes from starting a charged cell with neutral atoms' densities.", "known_errors": "No segregation energy has been checked against a measurement. Wider or longer cells moved ten guests' energies by 0.003 eV (3%) on average, and at most by 0.019. A search with about three times the starts, and harder shakes, changed one of 32 cases drawn at random by over 0.01 eV: an interstitial H, by 0.08. None of those guests had a lone pair. Any checks and tests that are quoted were made in another program, our DFT code, on like cells. On 33 cases in semiconductors, the two programs' segregation energies differed on average by 0.005 eV (2%) in r²SCAN and 0.004 (2%) in HSE06, and at most by 0.04 of 1.5 eV.", "segregation_energy_on_the_site_nearest_the_fault's_middle_eV": {"r2SCAN": -0.013, "HSE06": -0.012, "PBEsol": -0.012}, "agreement": "The methods agree on the sign. They span 0.001, or 8% of their mean size.", "lowest_site_near_the_fault": {"height_ang": -2.05, "segregation_energy_eV": {"r2SCAN": -0.073, "HSE06": -0.065, "PBEsol": -0.069}}, "sites": [{"height_ang": -1.23, "segregation_energy_eV": {"r2SCAN": -0.013, "HSE06": -0.012, "PBEsol": -0.012}, "r2SCAN": {"without_the_guest": {"stacking": "cubic", "neighbours_ang": "4 Ge at 2.459"}, "neighbours_ang": "1 Ge at 2.689, 3 Ge at 2.697", "move_off_the_site_ang": 0.01, "bader_charge_e": 0.0, "gap_on_a_mesh_that_misses_the_band_edges_eV": 0.81}}, {"height_ang": -2.05, "segregation_energy_eV": {"r2SCAN": -0.073, "HSE06": -0.065, "PBEsol": -0.069}, "r2SCAN": {"without_the_guest": {"stacking": "hexagonal", "neighbours_ang": "3 Ge at 2.460, 1 Ge at 2.480"}, "neighbours_ang": "3 Ge at 2.698, 1 Ge at 2.715", "move_off_the_site_ang": 0.0, "bader_charge_e": 0.0, "gap_on_a_mesh_that_misses_the_band_edges_eV": 0.82}}, {"height_ang": -4.53, "segregation_energy_eV": {"r2SCAN": -0.068}, "r2SCAN": {"without_the_guest": {"stacking": "hexagonal", "neighbours_ang": "3 Ge at 2.460, 1 Ge at 2.480"}, "neighbours_ang": "3 Ge at 2.699, 1 Ge at 2.716", "move_off_the_site_ang": 0.0, "bader_charge_e": 0.0, "gap_on_a_mesh_that_misses_the_band_edges_eV": 0.81}}, {"height_ang": -5.35, "segregation_energy_eV": {"r2SCAN": -0.019}, "r2SCAN": {"without_the_guest": {"stacking": "cubic", "neighbours_ang": "4 Ge at 2.460"}, "neighbours_ang": "4 Ge at 2.697", "move_off_the_site_ang": 0.01, "bader_charge_e": 0.0, "gap_on_a_mesh_that_misses_the_band_edges_eV": 0.77}}, {"height_ang": -8.63, "segregation_energy_eV": {"r2SCAN": 0.0}, "r2SCAN": {"without_the_guest": {"stacking": "cubic", "neighbours_ang": "4 Ge at 2.460"}, "neighbours_ang": "4 Ge at 2.696", "move_off_the_site_ang": 0.0, "bader_charge_e": 0.0, "gap_on_a_mesh_that_misses_the_band_edges_eV": 0.79}}, {"height_ang": -11.09, "role": "the reference", "stands_at_eV": 0.0, "r2SCAN": {"without_the_guest": {"stacking": "cubic", "neighbours_ang": "4 Ge at 2.460"}, "neighbours_ang": "4 Ge at 2.695", "move_off_the_site_ang": 0.0, "bader_charge_e": 0.0, "gap_on_a_mesh_that_misses_the_band_edges_eV": 0.8}}], "clean_fault_r2SCAN": {"energy_mJ_per_m2": 71.8, "expansion_along_the_normal_ang": 0.043, "volume_for_each_site_ang3": 22.95}, "perfect_crystal_r2SCAN": {"space_group": "Fd-3m (227)", "unstrained_cell_to_which_the_indices_refer": {"a_ang": 5.68, "b_ang": 5.68, "c_ang": 5.68, "alpha": 90.0, "beta": 90.0, "gamma": 90.0}, "bulk_modulus_at_fixed_shape_and_sites_GPa": 73, "unstrained_gap_on_its_own_denser_mesh_eV": 0.37}, "structures_r2SCAN": {"about": "The atoms are those nearest the guest, in Å from it, with z along the fault's normal.", "cell_ang": [[12.049, -6.957, 0.0], [0.0, 13.913, 0.0], [0.0, 0.0, 22.998]], "at_a_height_of_-1.23_ang": ["Bi 0.000 0.000 0.000", "Ge 0.003 0.000 2.689", "Ge -2.196 -1.269 -0.910", "Ge 0.000 2.538 -0.911", "Ge 2.199 -1.271 -0.910", "Ge 2.048 3.519 0.003", "Ge -2.049 1.184 3.313", "Ge -2.048 3.520 0.003", "Ge 4.073 0.011 0.001", "Ge 0.001 -2.368 3.313", "Ge -4.073 0.012 0.002", "Ge 2.052 1.184 3.314", "Ge -2.025 -3.535 0.002", "Ge 2.025 -3.535 0.001", "Ge -2.030 -1.174 -3.371", "Ge 0.002 2.346 -3.372", "Ge 2.035 -1.175 -3.370", "Ge 0.002 -0.001 -4.124"], "at_the_reference": ["Bi 0.000 0.000 0.000", "Ge 2.198 1.269 -0.905", "Ge 0.000 -2.538 -0.906", "Ge -2.198 1.269 -0.906", "Ge 0.002 0.001 2.697", "Ge -4.072 -0.011 0.007", "Ge -2.045 -3.522 0.007", "Ge 2.048 -3.521 0.007", "Ge -2.026 3.533 0.007", "Ge 2.028 3.533 0.007", "Ge 4.074 -0.011 0.007", "Ge -2.048 -1.182 3.320", "Ge 2.052 -1.182 3.320", "Ge 0.002 2.369 3.320", "Ge 2.027 1.170 -3.346", "Ge -2.027 1.170 -3.346", "Ge 0.001 -2.341 -3.346"]}, "run_times": ["r²SCAN relaxation of the perfect crystal, in VASP (2 atoms): 169 s on 16 vCPUs (AMD EPYC).", "r²SCAN relaxation of a fault, with single points of it and of the perfect crystal, in VASP (14 atoms): 325 s on 32 vCPUs (AMD EPYC).", "a search of a guest's sites and forms on the learned potential PET-MAD (168 atoms): 93 s on 16 vCPUs (AMD EPYC).", "r²SCAN runs of the wide cell without a guest, in VASP, 2 runs (168 atoms): 477 to 1,621 s each on 32 vCPUs (AMD EPYC).", "r²SCAN relaxation and single point of a guest at one site, in VASP, 6 runs (168 atoms): 1,113 to 1,523 s each on 32 vCPUs (AMD EPYC).", "HSE06 single points on r²SCAN's structures, in VASP, 3 runs (168 atoms): 1,655 to 1,886 s each on 32 vCPUs (AMD EPYC).", "PBEsol search for the perfect crystal's volume, in VASP (2 atoms): 15 s on 16 vCPUs (AMD EPYC).", "PBEsol single points on r²SCAN's structures, in VASP, 3 runs (168 atoms): 188 to 266 s each on 32 vCPUs (AMD EPYC)."]}